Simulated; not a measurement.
{"property": "segregation of a dopant, solute or vacancy to a planar fault", "host": "Nb", "host_structure": "bcc", "fault": "top of the slip by 1/2[1 -1 1] on (1 1 0)", "guest": "Ga on a site of Nb", "series": ["Guests on sites of Nb at the top of the slip by 1/2[1 -1 1] on (1 1 0) in bcc Nb"], "definition": "A segregation energy is that of the cell with the guest at a site, less that with it at the reference, 10.6 Å from the fault's middle. A negative one means that the fault binds the guest. The crystal has slipped by 0.50 of the vector, where its energy is highest, so a negative one lowers the barrier to slip.", "method": "r²SCAN, with plane waves and PAW, in a fixed periodic cell of 108 sites, in which the faults lie 21 Å apart and the guest 9.3 Å from its images. The learned potential PET-MAD, which knows no charge, relaxed 15 starts, with the guest or its neighbours pushed off each site. r²SCAN relaxed every atom, from each ideal site, keeping each start's symmetry, with each atomic plane's centre held sideways. The plane waves faded out smoothly about a cutoff of 360 eV, with Gaussian smearing of 0.2 eV, and energies are taken to zero width. It was relaxed on 4×3×1 k-points, and its energy is on 7×6×2 (generalised). The DFT code's search for lower electronic states ran on each final structure, on the coarser mesh, and included magnetic ones. PBEsol and RPBE repeated the main sites as single points on r²SCAN's structures, at 300 and 300 eV. The structures were scaled by 0.991 for PBEsol and 1.008 for RPBE, which brings the pure host to that functional's own volume. There is no spin–orbit coupling, and no vibration or temperature. Neighbours are listed out to 3.49 Å, or to 1.22 times the nearest one's distance if that is more.", "known_errors": "These segregation energies haven't been checked against measurements. Wider or longer cells, or denser k-meshes, moved the energies of ten substitutional solutes in nonmagnetic elemental metals by 0.005 eV (5%) on average, and at most by 0.02. Larger cells weren't tried in compounds. A search with three times the starts and no symmetry changed one of 13 cases drawn at random, none of them an interstitial, by over 0.01 eV. That was Ni in TiN, by 0.06, which can leave its site in several directions. A metal's expansion is an estimate, corrected by the finer mesh's stress and a guessed stiffness, and can differ by 0.05 Å from its relaxed structure's.", "segregation_energy_on_the_site_nearest_the_fault's_middle_eV": {"r2SCAN": -0.044, "PBEsol": -0.043, "RPBE": -0.047}, "agreement": "The methods agree on the sign. They span 0.004, or 9% of their mean size.", "sites": [{"height_ang": -1.25, "segregation_energy_eV": {"r2SCAN": -0.044, "PBEsol": -0.043, "RPBE": -0.047}, "r2SCAN": {"without_the_guest": {"neighbours_ang": "4 Nb at 2.861, 2 Nb at 2.868, 2 Nb at 2.882, 2 Nb at 3.304, 2 Nb at 3.310", "bader_charge_e": -0.02}, "neighbours_ang": "1 Nb at 2.791, 1 Nb at 2.801, 1 Nb at 2.810, 1 Nb at 2.831, 2 Nb at 2.874, 1 Nb at 2.884, 1 Nb at 2.890, 2 Nb at 3.170, 1 Nb at 3.223, 1 Nb at 3.246", "move_off_the_site_ang": 0.17, "bader_charge_e": -0.86, "segregation_on_the_coarser_mesh_eV": -0.052}}, {"height_ang": -3.6, "segregation_energy_eV": {"r2SCAN": 0.115, "PBEsol": 0.123, "RPBE": 0.107}, "r2SCAN": {"without_the_guest": {"neighbours_ang": "2 Nb at 2.846, 4 Nb at 2.861, 2 Nb at 2.868, 2 Nb at 3.291, 2 Nb at 3.304, 2 Nb at 3.310", "bader_charge_e": 0.02}, "neighbours_ang": "2 Nb at 2.859, 2 Nb at 2.867, 1 Nb at 2.871, 1 Nb at 2.881, 1 Nb at 2.886, 1 Nb at 2.891, 1 Nb at 3.242, 2 Nb at 3.255, 1 Nb at 3.265, 1 Nb at 3.276, 1 Nb at 3.281", "move_off_the_site_ang": 0.01, "bader_charge_e": -0.82, "segregation_on_the_coarser_mesh_eV": 0.114}}, {"height_ang": -5.91, "segregation_energy_eV": {"r2SCAN": 0.041}, "r2SCAN": {"without_the_guest": {"neighbours_ang": "2 Nb at 2.846, 6 Nb at 2.862, 2 Nb at 3.291, 4 Nb at 3.305", "bader_charge_e": 0.01}, "neighbours_ang": "3 Nb at 2.862, 3 Nb at 2.866, 2 Nb at 2.871, 1 Nb at 3.261, 2 Nb at 3.266, 2 Nb at 3.271, 1 Nb at 3.283", "move_off_the_site_ang": 0.02, "bader_charge_e": -0.85, "segregation_on_the_coarser_mesh_eV": 0.055}}, {"height_ang": -8.25, "segregation_energy_eV": {"r2SCAN": -0.008}, "r2SCAN": {"without_the_guest": {"neighbours_ang": "8 Nb at 2.862, 6 Nb at 3.305", "bader_charge_e": 0.0}, "neighbours_ang": "3 Nb at 2.869, 5 Nb at 2.876, 4 Nb at 3.270, 2 Nb at 3.277", "move_off_the_site_ang": 0.01, "bader_charge_e": -0.86, "segregation_on_the_coarser_mesh_eV": 0.001}}, {"height_ang": -10.59, "role": "the reference", "stands_at_eV": 0.0, "r2SCAN": {"without_the_guest": {"neighbours_ang": "8 Nb at 2.861, 6 Nb at 3.304", "bader_charge_e": 0.0}, "neighbours_ang": "4 Nb at 2.869, 4 Nb at 2.878, 4 Nb at 3.267, 2 Nb at 3.271", "move_off_the_site_ang": 0.0, "bader_charge_e": -0.86}}], "change_in_the_fault's_energy_for_each_percent_of_those_sites_mJ_per_m2": {"about": "It's an estimate for dilute guests spread at random, with no segregation. One part sums the energies on the 6 atomic planes of Nb nearest the fault, and is uncertain by about 1.0, from the reference alone. The other is from the fault's own stress, as each per cent changes the lattice by −0.058%, taken as alike along all axes.", "r2SCAN": 3.6, "its_parts": {"from_the_sites": 4.7, "from_the_lattice": -1.1}}, "relaxation_volume_at_the_reference_from_the_cell's_pressure_r2SCAN_ang3": -3.2, "clean_fault_r2SCAN": {"energy_mJ_per_m2": 670, "expansion_along_the_normal_ang": 0.15, "volume_for_each_site_ang3": 18.16}, "perfect_crystal_r2SCAN": {"space_group": "Im-3m (229)", "unstrained_cell_to_which_the_indices_refer": {"a_ang": 3.304, "b_ang": 3.304, "c_ang": 3.304, "alpha": 90.0, "beta": 90.0, "gamma": 90.0}, "bulk_modulus_at_fixed_shape_and_sites_GPa": 174}, "structures_r2SCAN": {"about": "The atoms are those nearest the guest, in Å from it, with z along the fault's normal.", "cell_ang": [[7.629, -5.395, 0.0], [1.907, 10.79, 0.0], [-1.431, 0.0, 21.181]], "at_a_height_of_-1.25_ang": ["Ga 0.000 0.000 0.000", "Nb -1.001 -1.344 -2.232", "Nb 1.005 1.371 -2.226", "Nb 0.902 -2.655 0.192", "Nb -0.895 2.678 0.200", "Nb -2.868 0.084 0.138", "Nb 2.872 -0.061 0.137", "Nb 1.381 0.059 2.531", "Nb -1.391 -0.016 2.534", "Nb 1.887 -1.341 -2.163", "Nb -1.878 1.363 -2.163", "Nb -1.905 -2.593 0.176", "Nb 1.903 2.624 0.179", "Nb -0.474 -2.758 2.696", "Nb 0.469 2.784 2.705", "Nb 2.375 -2.671 2.640", "Nb -2.382 2.707 2.646", "Nb 0.004 0.013 -4.518", "Nb -0.019 -4.024 -2.149", "Nb 0.013 4.055 -2.150", "Nb -3.845 -1.325 -2.177", "Nb 3.835 1.355 -2.181", "Nb -3.808 2.710 0.161", "Nb -4.247 0.002 2.650", "Nb -3.329 -2.714 2.675", "Nb 3.339 2.738 2.677", "Nb 0.480 -1.320 4.962", "Nb -0.489 1.348 4.965"], "at_the_reference": ["Ga 0.000 0.000 0.000", "Nb 0.960 1.352 -2.339", "Nb -0.960 -1.352 2.339", "Nb 0.962 1.353 2.342", "Nb -0.962 -1.353 -2.342", "Nb -0.954 2.716 0.000", "Nb 2.878 0.000 -0.003", "Nb 0.954 -2.716 0.000", "Nb -2.878 0.000 0.003", "Nb -1.889 1.339 2.304", "Nb 1.889 -1.339 -2.304", "Nb -1.890 1.338 -2.306", "Nb 1.890 -1.338 2.306", "Nb 1.890 2.669 -0.001", "Nb -1.890 -2.669 0.001", "Nb 0.002 0.000 -4.666", "Nb -0.002 0.000 4.666", "Nb -0.003 4.046 2.332", "Nb -0.001 4.045 -2.335", "Nb 0.001 -4.045 2.335", "Nb 0.003 -4.046 -2.332", "Nb 3.817 1.345 2.332", "Nb -3.817 -1.345 -2.332", "Nb 3.818 1.346 -2.333", "Nb -3.818 -1.346 2.333", "Nb 3.815 -2.697 0.000"]}, "run_times": ["r²SCAN relaxation of the perfect crystal, in the DFT code (1 atoms): 10 s on 8 vCPUs (AMD EPYC).", "r²SCAN single points of the perfect crystal, in the DFT code (9 atoms): 92 s on 8 vCPUs (AMD EPYC).", "r²SCAN relaxations and single points along a slip, in the DFT code (9 atoms): 544 s on 16 vCPUs (AMD EPYC).", "a search of a guest's sites and forms on the learned potential PET-MAD (108 atoms): 29 s on 16 vCPUs (Intel Xeon).", "r²SCAN runs of the wide cell without a guest, in the DFT code, 2 runs (108 atoms): 274 to 439 s each on 16 vCPUs (AMD EPYC, AMD EPYC 9755).", "r²SCAN relaxation and single point of a guest at one site, in the DFT code, 5 runs (108 atoms): 1,328 to 4,257 s each on 16 vCPUs (Intel Xeon).", "PBEsol search for the perfect crystal's volume, in the DFT code (1 atoms): 4 s on 8 vCPUs (AMD EPYC).", "PBEsol single points on r²SCAN's structures, in the DFT code, 3 runs (108 atoms): 564 to 641 s each on 16 vCPUs (AMD EPYC 9755, Intel Xeon 6975P-C).", "RPBE search for the perfect crystal's volume, in the DFT code (1 atoms): 4 s on 8 vCPUs (AMD EPYC).", "RPBE single points on r²SCAN's structures, in the DFT code, 3 runs (108 atoms): 608 to 702 s each on 16 vCPUs (AMD EPYC 9755, Intel Xeon 6975P-C)."]}